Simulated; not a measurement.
{"formula": "CaLa3Rh4O12", "space_group": "Pm", "property": "orbital make-up of the electronic states", "method": {"name": "r²SCAN, with Löwdin's projections of the states", "program": "our DFT code", "known_error": "In our tests on 61 crystals, our DFT code and VASP agreed within 0.05 eV on a centre and 1 point on a share nine times in ten, but another choice of orbitals often changes a share by 10 to 60% of itself, and typically moves a centre by 0.1 eV, or by 0.3 for an early metal's d and 0.7 for a metal's p."}, "notes": ["Our DFT code projects the states on free atoms' orbitals, made orthogonal by Löwdin's method, and our own script averages over energy, so counts and shares are approximate.", "A shell's centre is the mean energy of the middle 80% of its filled states, over all its element's atoms, and its marks are the means around their 10% and 90% points. Its count includes its share of the bonds, so a formally empty shell has one too.", "What a shell has below the lowest energy that is counted, as in the 2s bands of N, O and F, is left out, so its count can be short.", "Energies are from the Fermi level, and states are counted down to −12 eV. A shell may have gaps between its marks, so its centre is a mean and needn't be a level. Weight in a distant band can pull a mark far out, and the centre too.", "Densities of states are of both spins, and are converged to about 5%, except beside narrow peaks and in dips. Those at the Fermi level are averaged over about 0.1 eV, so beside a steep edge they take in its tail.", "The rest of the states lies in shells that aren't named, such as most elements' outer s, or in no orbital, as between the atoms. Most metals' empty p shells aren't projected on, so their neighbours' counts and shares take in part of that weight.", "The empty d shell of Ca is projected on for the shares, and not for the counts.", "The d shells of Ca and La are wide enough to take in part of the neighbours' states, so their weight in the filled states and at the Fermi level can be too high.", "The f shell of La is empty in the free atom, so its count is mixed in from other states, and its weight in the filled states and at the Fermi level depends much on the projection.", "The remaining notes are on the crystal's structure and ground state.", "Without a U, r²SCAN can turn an insulating oxide or halide with moments into a metal.", "r²SCAN can give a metal moments that are too large, or that the real one lacks, and can choose the wrong order."], "caution": "The crystal's structure or ground state is in some doubt; see the notes after the results.", "structure": {"cell": {"a": 5.471, "b": 7.823, "c": 5.718, "beta": 89.96}, "sites": [["Ca", "1a", 0.0006, 0, -0.0016], ["La", "1a", 0.4655, 0, 0.5021], ["La", "1b", 0.495, 0.5, 0.6189], ["La", "1b", 0.967, 0.5, 0.1155], ["Rh", "2c", 0.4816, 0.245, 0.0611], ["Rh", "2c", 0.9814, 0.2457, 0.5613], ["O", "1a", 0.5884, 0, 0.0882], ["O", "1a", 0.888, 0, 0.603], ["O", "1b", 0.0697, 0.5, 0.5328], ["O", "1b", 0.3907, 0.5, 0.039], ["O", "2c", 0.1735, 0.1975, 0.2573], ["O", "2c", 0.2878, 0.205, 0.7601], ["O", "2c", 0.6776, 0.295, 0.3597], ["O", "2c", 0.7806, 0.3001, 0.8556]], "relaxed_in": "r²SCAN", "starting_structure": "a guess, made by putting other elements into another crystal's structure, and relaxing or resizing it with learned potentials"}, "values": {"filled_shells": {"La 5d": {"electrons_per_atom": 1.1, "centre_eV": -4.17, "lower_mark_eV": -6.0, "upper_mark_eV": -1.4}, "La 4f": {"electrons_per_atom": 0.2, "centre_eV": -2.86, "lower_mark_eV": -5.2, "upper_mark_eV": -0.6}, "Rh 4d": {"electrons_per_atom": 7.2, "centre_eV": -2.82, "lower_mark_eV": -6.1, "upper_mark_eV": -0.3}, "O 2p": {"electrons_per_atom": 4.8, "centre_eV": -3.72, "lower_mark_eV": -6.0, "upper_mark_eV": -1.2}}, "states_at_the_fermi_level_per_eV_per_atom": 0.35, "mean_states_per_eV_per_atom_in_ranges_from_the_fermi_level": {"−1.5 to 0 eV": 0.71, "−0.3 to 0 eV": 0.72, "0 to 0.3 eV": 0.17, "0 to 1.5 eV": 0.15}, "shares_at_the_fermi_level_percent": {"Rh 4d": 58, "O 2p": 37, "La 5d": 2, "La 4f": 1, "the rest": 2}, "states_at_the_fermi_level_per_eV_per_atom_of_its_element": {"Ca 3d": 0.034, "La 5d": 0.047, "La 4f": 0.017, "Rh 4d": 1.02, "O 2p": 0.22}}, "ground_state": {"method": "r²SCAN", "program": "our DFT code", "energy_above_hull_meV_per_atom": 5, "magnetic_order": "ferromagnetic", "kind_of_order_is_decided_in_this_method": false}, "notes_on_the_results": {"notes": ["Within 1.5 eV of the Fermi level the density of states, per eV and atom and averaged over about 0.1 eV, is highest (1.06) at −0.70 eV. It stays above half of that from −1.03 to −0.08 eV. Unaveraged, it is under 0.002, as in a gap or a very light band, from about +0.33 to +0.98 eV.", "The remaining notes are on the crystal's structure and ground state.", "The magnetic order is undecided, since the lowest states are too close to rank with confidence.", "The ground state's Fermi level lies about 0.3 eV below a gap of about 0.6 eV, with 1 hole between them for every 20 atoms."]}, "run_times": {"this_property": ["Our DFT code, r²SCAN single point with density of states, 2 runs (20 atoms, 210 k-points, 1,296-point k-mesh for the density of states, spin-polarised): 5.2 to 5.4 min each on 16 vCPUs (AMD EPYC).", "Of these, the runs added for the analysis of the shells (methods run: r²SCAN) used 87 vCPU-minutes.", "Of these, the runs added for the analysis of the Fermi level (methods run: r²SCAN) used 83 vCPU-minutes.", "A calculation may also rest on runs that weren't added for it."]}}